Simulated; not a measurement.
{"material": "I4/m Nb₅Te₄(110) on Pnnm InS(010)", "family": "metals on semiconductors and insulators", "design": {"substrate": "InS", "film": "Nb5Te4", "fit": 1}, "method": "One abrupt interface between two stoichiometric slabs in vacuum, at 0 K, with the film strained to the substrate. Indices are on the axes of each space group's standard setting. Each crystal was relaxed beforehand in r²SCAN+rVV10 in VASP. The learned potential PET-MAD ranked its faces and endings, and with D3 chose the arrangement, and but for magnetic metals and some other magnets set the film's thinning and inner displacements and each slab's far face, which DFT holds as they are. r²SCAN+rVV10 in our DFT code (PAW, 480 eV, dipole correction) relaxed up to 6 Å on each side of the interface, and the same atoms of each slab alone, for up to three pairs of endings. The values are those of the pair with the highest work of separation less the cost of its two cuts, which is the potential's less what the bare slabs gain in DFT. Band edges are those of the unstrained bulk crystals in HSE06, plus any spin–orbit shift from r²SCAN in VASP, lined up by the atoms' potentials in each slab's middle, and followed to the interface along any field there.", "check_against_measurements": {"summary": "The barriers were compared with published measurements on 249 pairs, whatever face was measured and with a pair's two barriers related by its measured gap, and were 0.45 eV off for electrons and 0.53 for holes (root mean square), with the largest misses on wide gaps. Their differences between two substrates under one metal beat predicting none, though for electrons only narrowly without the gaps of over 5 eV, but those between two metals on one substrate didn't: they were 0.44 eV off against 0.38, though 70% of those measured at 0.2 eV or more had the right sign. The works were compared with those of 62 pairs, mostly from liquid drops on ceramics or glass and then raised by 28% (the median by which the solid metals' calculated surface energies exceed their liquids' measured surface tensions), and were 0.76 J/m² too high on average, most of all on nitrides, SiC and diamond, and their differences were worse than predicting none (1.04 against 0.54 J/m²). The dipole is unchecked. Where two metals' barriers were calculated to differ by 0.65 eV or more, the measured difference was typically a third of that, so a ranking of metals is the calculation's, and may not hold in real contacts. The 25 electron barriers that were calculated at 0.6 eV or less, with 1.5 eV or more for holes, were 0.5 eV too low on average. About a fifth of the library was added after this comparison: most of its magnets, ordered alloys and semimetals, every crystal of over 24 atoms, and those with Pr, Nd or a noble gas. Eleven electron barriers with those metals, seven of them Cr's, were then 0.77 eV off, or 0.43 without Cr on BN, which was 2.2 eV too low. Three more were stopped unfinished.", "properties": {"electron barrier": {"bar": "missed, with an error in a change of substrate of 0.63 eV, against a bar of 0.40 and 1.31 for predicting no change", "least_change_taken_as_resolved": "0.65 eV"}, "hole barrier": {"bar": "missed, with an error in a change of substrate of 0.80 eV, against a bar of 0.40 and 1.71 for predicting no change", "least_change_taken_as_resolved": "0.8 eV"}}, "failed": {"a barrier's change between two metals on one substrate": "an error of 0.44 eV, against a bar of 0.40 and 0.38 for predicting no change", "work of separation": "an error in a change of 1.04 J/m², against a bar of 0.45 and 0.54 for predicting no change"}}, "known_limit": "Against measurements of liquid metals on crystals with a gap, this method's works of separation did worse than predicting no change. They are those of ideal, clean faces, and can be many times the measured ones, above all on diamond, SiC and nitrides.", "warnings": ["Nothing tests how far the two crystals would react in time, or whether this interface could be grown. Other faces, endings or oxygen contents can give very different values."], "caution": "Some of these results are doubtful; see the notes after them.", "substrate": {"formula": "InS", "space_group": "Pnnm", "lattice_lengths_A": [4.488, 10.7, 3.954], "face": "(010)", "cells_in_the_ending": 1, "outer_planes_before_relaxing": "S, In at 0.4 Å, In at 2.9 Å", "on_the_relaxed_bare_face": "each element's outermost atom lies at a depth of 0.0 Å for S and 1.0 Å for In", "hse06_gap_eV": 1.89, "r2scan_rvv10_gap_without_spin_orbit_coupling_eV": 1.48, "spin_orbit_coupling_included": true, "bare_ionisation_energy_eV": 7.09, "bare_electron_affinity_eV": 5.2}, "film": {"formula": "Nb5Te4", "space_group": "I4/m", "lattice_lengths_A": [10.336, 10.336, 3.685], "face": "(110)", "cells_in_the_ending": 1, "outer_planes_before_relaxing": "NbTe, Te at 0.9 Å, Nb at 2.0 Å, Nb at 2.5 Å", "on_the_relaxed_bare_face": "each element's outermost atom lies at a depth of 0.0 Å for Te and 1.0 Å for Nb", "note": "The lattice lengths are the unstrained crystal's, and the bare levels the strained film's.", "bare_work_function_eV": 4.02}, "fit": "4 cells of Nb₅Te₄(110) on 6 of InS(010), with [1-13] along [100], in 106.5 Å² and 192 atoms; the film is strained by +1.3% and −2.4% in the plane and +0.6% along its normal", "values": {"electron_barrier_eV": 0.56, "hole_barrier_eV": 1.33, "work_of_separation_J_per_m2": 0.76, "shortest_distance_across_A": 2.52, "interface_dipole_eV": -1.73}, "standard_errors": {}, "definitions": {"electron_barrier_eV": "The substrate's conduction edge less the Fermi level.", "hole_barrier_eV": "The Fermi level less the substrate's valence edge.", "work_of_separation_J_per_m2": "The energy to part the interface into two relaxed slabs, with the film still strained.", "shortest_distance_across_A": "The shortest distance between an atom of the substrate and one of the film.", "interface_dipole_eV": "How far joining raises the film's levels against the substrate's, from where a common vacuum level puts them."}, "search": ["the learned potential PET-MAD, with D3's dispersion, relaxed 32 placings, and has a work of separation of 0.90 J/m² for this one", "InS ends, before relaxing and in one cell of its face, in S, In at 0.4 Å, In at 2.9 Å", "Nb₅Te₄ ends, before relaxing and in one cell of its face, in NbTe, Te at 0.9 Å, Nb at 2.0 Å, Nb at 2.5 Å"], "other_endings": [], "bonding": "shortest distance across 2.52 Å (Nb–S, the film's atom first); contacts within 1.17 times their covalent radii and 0.7 Å of both atoms' shortest: Nb–S 3.8 per nm² at 2.52–2.67 Å, Te–In 0.9 per nm² at 3.11 Å", "structure": {"cell_A": [[0.0, 8.975, 0.0], [-11.863, 0.0, 0.0], [0.0, 0.0, 53.76]], "symbols": "S In In S S In In S S In In S S In In S S In In S S In In S S In In S S In In S S In In S S In In S S In In S S In In S S In In S S In In S S In In S S In In S S In In S S In In S S In In S S In In S S In In S S In In S S In In S S In In S S In In S S In In S S In In S S In In S S In In S S In In S Te Nb Te Nb Nb Nb Te Nb Te Te Nb Te Nb Nb Nb Te Nb Te Te Nb Te Nb Nb Nb Te Nb Te Te Nb Te Nb Nb Nb Te Nb Te Te Nb Te Nb Nb Nb Te Nb Te Te Nb Te Nb Nb Nb Te Nb Te Te Nb Te Nb Nb Nb Te Nb Te Te Nb Te Nb Nb Nb Te Nb Te", "substrate_atoms": 120, "positions_from_the_learned_potential_A": [[-5.95, 1.84, 6.72], [-7.93, 0.79, 7.71], [-7.91, 3.92, 10.13], [-5.93, 2.33, 10.47], [-7.91, 0.08, 12.57], [-5.93, 1.68, 12.93], [-5.93, 2.8, 15.48], [-7.91, 4.4, 15.84], [-5.93, 2.16, 17.92], [-7.91, 0.56, 18.28], [-7.91, 3.93, 20.83], [-5.93, 2.33, 21.19], [-7.91, 0.08, 23.27], [-5.93, 1.68, 23.63], [-5.93, 2.8, 26.18], [-7.91, 4.4, 26.54], [-5.91, 2.19, 28.69], [-7.87, 0.54, 28.92], [-9.18, 3.71, 31.08], [-7.95, 2.09, 32.54], [-5.95, 6.33, 6.72], [-7.93, 5.27, 7.71], [-7.91, 8.41, 10.13], [-5.93, 6.82, 10.47], [-7.91, 4.57, 12.57], [-5.93, 6.17, 12.93], [-5.93, 7.29, 15.48], [-7.91, 8.89, 15.84], [-5.93, 6.65, 17.92], [-7.91, 5.05, 18.28], [-7.91, 8.42, 20.83], [-5.93, 6.82, 21.19], [-7.91, 4.57, 23.27], [-5.93, 6.17, 23.63], [-5.93, 7.29, 26.18], [-7.91, 8.89, 26.54], [-5.93, 6.58, 28.71], [-7.92, 5.08, 28.99], [-7.82, 8.67, 31.48], [-5.54, 8.49, 32.62], [-1.99, 1.84, 6.72], [-3.97, 0.79, 7.71], [-3.95, 3.92, 10.13], [-1.98, 2.33, 10.47], [-3.95, 0.08, 12.57], [-1.98, 1.68, 12.93], [-1.98, 2.8, 15.48], [-3.95, 4.4, 15.84], [-1.98, 2.16, 17.92], [-3.95, 0.56, 18.28], [-3.95, 3.93, 20.83], [-1.98, 2.33, 21.19], [-3.95, 0.08, 23.27], [-1.98, 1.68, 23.63], [-1.98, 2.8, 26.18], [-3.95, 4.4, 26.54], [-1.92, 1.96, 28.6], [-4.01, 0.47, 28.92], [-5.1, 3.38, 31.77], [-2.71, 1.97, 32.14], [-1.99, 6.33, 6.72], [-3.97, 5.27, 7.71], [-3.95, 8.41, 10.13], [-1.98, 6.82, 10.47], [-3.95, 4.57, 12.57], [-1.98, 6.17, 12.93], [-1.98, 7.29, 15.48], [-3.95, 8.89, 15.84], [-1.98, 6.65, 17.92], [-3.95, 5.05, 18.28], [-3.95, 8.42, 20.83], [-1.98, 6.82, 21.19], [-3.95, 4.57, 23.27], [-1.98, 6.17, 23.63], [-1.98, 7.29, 26.18], [-3.95, 8.89, 26.54], [-1.98, 6.8, 28.62], [-3.87, 4.91, 29.16], [-3.41, 8.56, 31.39], [-1.86, 6.94, 32.47], [-9.9, 1.84, 6.72], [-0.02, 0.79, 7.71], [-11.86, 3.92, 10.13], [-9.89, 2.33, 10.47], [0.0, 0.08, 12.57], [-9.89, 1.68, 12.93], [-9.89, 2.8, 15.48], [0.0, 4.4, 15.84], [-9.89, 2.16, 17.92], [0.0, 0.56, 18.28], [0.0, 3.93, 20.83], [-9.89, 2.33, 21.19], [0.0, 0.08, 23.27], [-9.89, 1.68, 23.63], [-9.89, 2.8, 26.18], [0.0, 4.4, 26.54], [-9.95, 2.07, 28.76], [-0.01, 0.28, 29.05], [-1.41, 3.6, 30.79], [-11.22, 4.04, 32.45], [-9.9, 6.33, 6.72], [-0.02, 5.27, 7.71], [-11.86, 8.41, 10.13], [-9.89, 6.82, 10.47], [0.0, 4.57, 12.57], [-9.89, 6.17, 12.93], [-9.89, 7.29, 15.48], [0.0, 8.89, 15.84], [-9.89, 6.65, 17.92], [0.0, 5.05, 18.28], [0.0, 8.42, 20.83], [-9.89, 6.82, 21.19], [0.0, 4.57, 23.27], [-9.89, 6.17, 23.63], [-9.89, 7.29, 26.18], [0.0, 8.89, 26.54], [-9.92, 6.7, 28.64], [-0.08, 5.18, 28.91], [-11.64, 8.31, 31.76], [-9.55, 7.02, 32.1], [-10.41, 5.09, 47.04], [-7.19, 0.13, 46.33], [-9.94, 8.57, 46.2], [-11.53, 6.67, 44.89], [-11.4, 3.81, 44.36], [-8.31, 7.65, 43.99], [-9.91, 5.74, 42.73], [-0.77, 5.25, 42.19], [-9.48, 0.2, 41.91], [-0.04, 6.16, 39.66], [-8.75, 1.11, 39.38], [-8.5, 7.37, 38.7], [-10.19, 5.42, 37.59], [-9.94, 2.58, 37.22], [-10.03, 8.76, 36.63], [-11.47, 6.66, 35.34], [-11.09, 3.8, 34.96], [-8.03, 8.03, 34.8], [-1.51, 7.33, 47.04], [-10.15, 2.37, 46.33], [-1.04, 1.84, 46.2], [-2.64, 8.92, 44.89], [-2.5, 6.05, 44.36], [-11.27, 0.92, 43.99], [-1.01, 7.98, 42.73], [-3.74, 7.49, 42.19], [-0.58, 2.44, 41.91], [-3.01, 8.4, 39.66], [-11.72, 3.35, 39.38], [-11.48, 0.63, 38.87], [-1.15, 7.65, 37.56], [-1.1, 4.86, 37.16], [-0.76, 1.93, 36.6], [-2.54, 0.1, 35.49], [-2.41, 6.4, 34.96], [-11.07, 1.07, 34.32], [-4.48, 0.6, 47.04], [-1.26, 4.62, 46.33], [-4.01, 4.08, 46.2], [-5.6, 2.19, 44.89], [-5.47, 8.3, 44.36], [-2.38, 3.16, 43.99], [-3.98, 1.25, 42.73], [-6.71, 0.76, 42.19], [-3.55, 4.69, 41.91], [-5.97, 1.67, 39.66], [-2.82, 5.59, 39.38], [-2.55, 2.88, 38.7], [-4.27, 0.96, 37.6], [-3.98, 7.03, 37.22], [-4.05, 4.25, 36.65], [-5.58, 2.2, 35.35], [-5.21, 8.34, 35.08], [-2.06, 3.63, 34.71], [-7.44, 2.84, 47.04], [-4.22, 6.86, 46.33], [-6.97, 6.33, 46.2], [-8.57, 4.43, 44.89], [-8.43, 1.57, 44.36], [-5.34, 5.41, 43.99], [-6.94, 3.5, 42.73], [-9.67, 3.01, 42.19], [-6.52, 6.93, 41.91], [-8.94, 3.91, 39.66], [-5.79, 7.84, 39.38], [-5.53, 5.11, 38.89], [-7.08, 3.17, 37.58], [-7.05, 0.37, 37.19], [-6.68, 6.38, 36.64], [-8.45, 4.54, 35.46], [-8.43, 1.83, 34.98], [-5.05, 5.61, 34.39]], "relaxed_positions_A": [[-5.95, 1.84, 6.72], [-7.93, 0.79, 7.71], [-7.91, 3.92, 10.13], [-5.93, 2.33, 10.47], [-7.91, 0.08, 12.57], [-5.93, 1.68, 12.93], [-5.93, 2.8, 15.48], [-7.91, 4.4, 15.84], [-5.93, 2.16, 17.92], [-7.91, 0.56, 18.28], [-7.91, 3.93, 20.83], [-5.93, 2.33, 21.19], [-7.91, 0.08, 23.27], [-5.93, 1.68, 23.63], [-5.93, 2.8, 26.18], [-7.91, 4.4, 26.54], [-5.91, 2.19, 28.67], [-7.86, 0.54, 28.92], [-9.25, 3.69, 31.06], [-8.02, 2.06, 32.55], [-5.95, 6.33, 6.72], [-7.93, 5.27, 7.71], [-7.91, 8.41, 10.13], [-5.93, 6.82, 10.47], [-7.91, 4.57, 12.57], [-5.93, 6.17, 12.93], [-5.93, 7.29, 15.48], [-7.91, 8.89, 15.84], [-5.93, 6.65, 17.92], [-7.91, 5.05, 18.28], [-7.91, 8.42, 20.83], [-5.93, 6.82, 21.19], [-7.91, 4.57, 23.27], [-5.93, 6.17, 23.63], [-5.93, 7.29, 26.18], [-7.91, 8.89, 26.54], [-5.91, 6.57, 28.69], [-7.92, 5.08, 29.0], [-7.82, 8.68, 31.49], [-5.57, 8.36, 32.62], [-1.99, 1.84, 6.72], [-3.97, 0.79, 7.71], [-3.95, 3.92, 10.13], [-1.98, 2.33, 10.47], [-3.95, 0.08, 12.57], [-1.98, 1.68, 12.93], [-1.98, 2.8, 15.48], [-3.95, 4.4, 15.84], [-1.98, 2.16, 17.92], [-3.95, 0.56, 18.28], [-3.95, 3.93, 20.83], [-1.98, 2.33, 21.19], [-3.95, 0.08, 23.27], [-1.98, 1.68, 23.63], [-1.98, 2.8, 26.18], [-3.95, 4.4, 26.54], [-1.92, 1.94, 28.59], [-4.01, 0.45, 28.92], [-5.21, 3.33, 31.66], [-2.76, 1.97, 32.18], [-1.99, 6.33, 6.72], [-3.97, 5.27, 7.71], [-3.95, 8.41, 10.13], [-1.98, 6.82, 10.47], [-3.95, 4.57, 12.57], [-1.98, 6.17, 12.93], [-1.98, 7.29, 15.48], [-3.95, 8.89, 15.84], [-1.98, 6.65, 17.92], [-3.95, 5.05, 18.28], [-3.95, 8.42, 20.83], [-1.98, 6.82, 21.19], [-3.95, 4.57, 23.27], [-1.98, 6.17, 23.63], [-1.98, 7.29, 26.18], [-3.95, 8.89, 26.54], [-1.96, 6.81, 28.61], [-3.85, 4.95, 29.13], [-3.44, 8.58, 31.41], [-1.88, 6.95, 32.46], [-9.9, 1.84, 6.72], [-0.02, 0.79, 7.71], [-11.86, 3.92, 10.13], [-9.89, 2.33, 10.47], [0.0, 0.08, 12.57], [-9.89, 1.68, 12.93], [-9.89, 2.8, 15.48], [0.0, 4.4, 15.84], [-9.89, 2.16, 17.92], [0.0, 0.56, 18.28], [0.0, 3.93, 20.83], [-9.89, 2.33, 21.19], [0.0, 0.08, 23.27], [-9.89, 1.68, 23.63], [-9.89, 2.8, 26.18], [0.0, 4.4, 26.54], [-9.95, 2.06, 28.73], [-0.01, 0.26, 29.05], [-1.53, 3.62, 30.77], [-11.28, 3.96, 32.49], [-9.9, 6.33, 6.72], [-0.02, 5.27, 7.71], [-11.86, 8.41, 10.13], [-9.89, 6.82, 10.47], [0.0, 4.57, 12.57], [-9.89, 6.17, 12.93], [-9.89, 7.29, 15.48], [0.0, 8.89, 15.84], [-9.89, 6.65, 17.92], [0.0, 5.05, 18.28], [0.0, 8.42, 20.83], [-9.89, 6.82, 21.19], [0.0, 4.57, 23.27], [-9.89, 6.17, 23.63], [-9.89, 7.29, 26.18], [0.0, 8.89, 26.54], [-9.91, 6.71, 28.62], [-0.05, 5.16, 28.94], [-11.64, 8.32, 31.78], [-9.54, 7.0, 32.11], [-10.41, 5.09, 47.1], [-7.18, 0.14, 46.39], [-9.94, 8.58, 46.26], [-11.53, 6.68, 44.94], [-11.39, 3.82, 44.42], [-8.3, 7.66, 44.05], [-9.9, 5.75, 42.79], [-0.77, 5.26, 42.25], [-9.48, 0.21, 41.97], [-0.04, 6.16, 39.72], [-8.75, 1.11, 39.44], [-8.5, 7.37, 38.68], [-10.23, 5.43, 37.62], [-9.93, 2.56, 37.26], [-10.11, 8.75, 36.66], [-11.51, 6.65, 35.36], [-11.1, 3.77, 35.0], [-8.07, 8.02, 34.86], [-1.51, 7.34, 47.1], [-10.15, 2.38, 46.39], [-1.04, 1.85, 46.26], [-2.63, 8.92, 44.94], [-2.5, 6.06, 44.42], [-11.27, 0.93, 44.05], [-1.01, 7.99, 42.79], [-3.74, 7.5, 42.25], [-0.58, 2.45, 41.97], [-3.0, 8.41, 39.72], [-11.71, 3.36, 39.44], [-11.49, 0.63, 38.93], [-1.1, 7.64, 37.6], [-1.11, 4.87, 37.17], [-0.7, 1.89, 36.61], [-2.55, 0.08, 35.55], [-2.48, 6.38, 35.0], [-11.09, 1.03, 34.32], [-4.47, 0.61, 47.1], [-1.25, 4.62, 46.39], [-4.0, 4.09, 46.26], [-5.6, 2.19, 44.94], [-5.46, 8.3, 44.42], [-2.37, 3.17, 44.05], [-3.97, 1.26, 42.79], [-6.7, 0.77, 42.25], [-3.55, 4.69, 41.97], [-5.97, 1.68, 39.72], [-2.81, 5.6, 39.44], [-2.56, 2.89, 38.67], [-4.31, 0.97, 37.63], [-3.96, 7.03, 37.27], [-4.14, 4.26, 36.66], [-5.6, 2.18, 35.37], [-5.23, 8.27, 35.14], [-2.07, 3.62, 34.76], [-7.44, 2.85, 47.1], [-4.22, 6.87, 46.39], [-6.97, 6.34, 46.26], [-8.56, 4.44, 44.94], [-8.43, 1.57, 44.42], [-5.34, 5.41, 44.05], [-6.94, 3.5, 42.79], [-9.67, 3.01, 42.25], [-6.51, 6.94, 41.97], [-8.93, 3.92, 39.72], [-5.78, 7.85, 39.44], [-5.54, 5.11, 38.93], [-7.04, 3.16, 37.61], [-7.05, 0.37, 37.2], [-6.61, 6.35, 36.64], [-8.45, 4.53, 35.53], [-8.47, 1.82, 35.01], [-5.08, 5.54, 34.33]], "largest_force_eV_per_A": 0.031}, "notes_on_the_results": {"warnings": ["The joined cell has rearranged, moving an atom of S in InS by 2.2 Å, and another search could end elsewhere.", "Alone, the slab of InS has rearranged, moving an atom of In by 1.4 Å. Its bare levels are that slab's, and the work is measured against it."]}, "run_times": ["structure search with the learned potential PET-MAD and D3 (192 atoms): 277 s on 16 vCPUs (Intel Xeon).", "r²SCAN+rVV10 potentials and edges of a bulk crystal in our DFT code (8 atoms): 10 s on 16 vCPUs (Intel Xeon).", "HSE06 band edges of a bulk crystal in our DFT code (8 atoms): 8 s on 16 vCPUs (AMD EPYC).", "r²SCAN+rVV10 relaxation of a slab in our DFT code, 3 runs (72 to 192 atoms): 71 to 468 s each on 16 vCPUs (AMD EPYC).", "r²SCAN+rVV10 single point of a slab in our DFT code (192 atoms): 388 s on 60 vCPUs (AMD EPYC).", "r²SCAN+rVV10 single point of a slab in our DFT code, 2 runs (72 to 120 atoms): 83 to 246 s each on 16 vCPUs (AMD EPYC)."]}